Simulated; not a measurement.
{"material": "Fm-3m Ir(111) on R-3m BaGeF₆(11-20)", "family": "metals on semiconductors and insulators", "design": {"substrate": "BaGeF6", "film": "Ir", "fit": 1}, "method": "One abrupt interface between two stoichiometric slabs in vacuum, at 0 K, with the film strained to the substrate. Indices are on the axes of each space group's standard setting. Each crystal was relaxed beforehand in r²SCAN+rVV10 in VASP. The learned potential PET-MAD ranked its faces and endings, and with D3 chose the arrangement, and but for magnetic metals and some other magnets set the film's thinning and inner displacements and each slab's far face, which DFT holds as they are. r²SCAN+rVV10 in our DFT code (PAW, 480 eV, dipole correction) relaxed up to 6 Å on each side of the interface, and the same atoms of each slab alone, for up to three pairs of endings. The values are those of the pair with the highest work of separation less the cost of its two cuts, which is the potential's less what the bare slabs gain in DFT. Band edges are those of the unstrained bulk crystals in HSE06, plus any spin–orbit shift from r²SCAN in VASP, lined up by the atoms' potentials in each slab's middle, and followed to the interface along any field there.", "check_against_measurements": {"summary": "The barriers were compared with published measurements on 249 pairs, whatever face was measured and with a pair's two barriers related by its measured gap, and were 0.45 eV off for electrons and 0.53 for holes (root mean square), with the largest misses on wide gaps. Their differences between two substrates under one metal beat predicting none, though for electrons only narrowly without the gaps of over 5 eV, but those between two metals on one substrate didn't: they were 0.44 eV off against 0.38, though 70% of those measured at 0.2 eV or more had the right sign. The works were compared with those of 62 pairs, mostly from liquid drops on ceramics or glass and then raised by 28% (the median by which the solid metals' calculated surface energies exceed their liquids' measured surface tensions), and were 0.76 J/m² too high on average, most of all on nitrides, SiC and diamond, and their differences were worse than predicting none (1.04 against 0.54 J/m²). The dipole is unchecked. Where two metals' barriers were calculated to differ by 0.65 eV or more, the measured difference was typically a third of that, so a ranking of metals is the calculation's, and may not hold in real contacts. The 25 electron barriers that were calculated at 0.6 eV or less, with 1.5 eV or more for holes, were 0.5 eV too low on average. About a fifth of the library was added after this comparison: most of its magnets, ordered alloys and semimetals, every crystal of over 24 atoms, and those with Pr, Nd or a noble gas. Eleven electron barriers with those metals, seven of them Cr's, were then 0.77 eV off, or 0.43 without Cr on BN, which was 2.2 eV too low. Three more were stopped unfinished.", "properties": {"electron barrier": {"bar": "missed, with an error in a change of substrate of 0.63 eV, against a bar of 0.40 and 1.31 for predicting no change", "least_change_taken_as_resolved": "0.65 eV"}, "hole barrier": {"bar": "missed, with an error in a change of substrate of 0.80 eV, against a bar of 0.40 and 1.71 for predicting no change", "least_change_taken_as_resolved": "0.8 eV"}}, "failed": {"a barrier's change between two metals on one substrate": "an error of 0.44 eV, against a bar of 0.40 and 0.38 for predicting no change", "work of separation": "an error in a change of 1.04 J/m², against a bar of 0.45 and 0.54 for predicting no change"}}, "known_limit": "Against measurements of liquid metals on crystals with a gap, this method's works of separation did worse than predicting no change. They are those of ideal, clean faces, and can be many times the measured ones, above all on diamond, SiC and nitrides.", "warnings": ["Nothing tests how far the two crystals would react in time, or whether this interface could be grown. Other faces, endings or oxygen contents can give very different values."], "substrate": {"formula": "BaGeF6", "space_group": "R-3m", "lattice_lengths_A": [7.271, 7.271, 7.058], "face": "(11-20)", "cells_in_the_ending": 1, "outer_planes_before_relaxing": "F₂, BaGeF₂ at 1.3 Å, F₂ at 2.5 Å", "on_the_relaxed_bare_face": "each element's outermost atom lies at a depth of 0.0 Å for F, 1.2 Å for Ge and 1.4 Å for Ba", "hse06_gap_eV": 8.56, "r2scan_rvv10_gap_without_spin_orbit_coupling_eV": 7.0, "spin_orbit_coupling_included": true, "bare_ionisation_energy_eV": 10.69, "bare_electron_affinity_eV": 2.14}, "film": {"formula": "Ir", "space_group": "Fm-3m", "lattice_lengths_A": [3.833, 3.833, 3.833], "face": "(111)", "cells_in_the_ending": 1, "outer_planes_before_relaxing": "Ir, Ir at 2.2 Å", "note": "The lattice lengths are the unstrained crystal's, and the bare levels the strained film's.", "bare_work_function_eV": 5.6}, "fit": "9 cells of Ir(111) on 2 of BaGeF₆(11-20), with [1-21] along [1-10-1], in 59.3 Å² and 134 atoms; the film is strained by +3.3% and +0.2% in the plane and −0.7% along its normal", "values": {"electron_barrier_eV": 2.81, "hole_barrier_eV": 5.75, "work_of_separation_J_per_m2": 0.47, "shortest_distance_across_A": 2.46, "interface_dipole_eV": 0.65}, "standard_errors": {}, "definitions": {"electron_barrier_eV": "The substrate's conduction edge less the Fermi level.", "hole_barrier_eV": "The Fermi level less the substrate's valence edge.", "work_of_separation_J_per_m2": "The energy to part the interface into two relaxed slabs, with the film still strained.", "shortest_distance_across_A": "The shortest distance between an atom of the substrate and one of the film.", "interface_dipole_eV": "How far joining raises the film's levels against the substrate's, from where a common vacuum level puts them."}, "search": ["the learned potential PET-MAD, with D3's dispersion, relaxed 32 placings, and has a work of separation of 0.53 J/m² for this one", "BaGeF₆ ends, before relaxing and in one cell of its face, in F₂, BaGeF₂ at 1.3 Å, F₂ at 2.5 Å"], "other_endings": [], "bonding": "shortest distance across 2.46 Å (Ir–F, the film's atom first); contacts within 1.17 times their covalent radii and 0.7 Å of both atoms' shortest: Ir–Ba 5.1 per nm² at 3.66–3.97 Å", "structure": {"cell_A": [[4.812, 0.0, 0.0], [2.089, 12.314, 0.0], [0.0, 0.0, 44.8]], "symbols": "F F Ba Ge F F F F F F Ba Ge F F F F F F Ba Ge F F F F F F Ba Ge F F F F F F Ba Ge F F F F F F Ba Ge F F F F F F Ba Ge F F F F F F Ba Ge F F F F F F Ba Ge F F F F F F Ba Ge F F F F Ir Ir Ir Ir Ir Ir Ir Ir Ir Ir Ir Ir Ir Ir Ir Ir Ir Ir Ir Ir Ir Ir Ir Ir Ir Ir Ir Ir Ir Ir Ir Ir Ir Ir Ir Ir Ir Ir Ir Ir Ir Ir Ir Ir Ir Ir Ir Ir Ir Ir Ir Ir Ir Ir", "substrate_atoms": 80, "positions_from_the_learned_potential_A": [[2.84, 3.78, 7.19], [0.61, 2.37, 7.19], [2.09, 12.31, 8.54], [1.73, 3.07, 8.37], [2.55, 1.45, 8.4], [0.9, 4.7, 8.4], [0.62, 2.46, 9.69], [2.84, 3.69, 9.68], [3.56, 0.59, 10.89], [4.71, 5.57, 10.89], [4.13, 3.08, 12.08], [4.5, 12.31, 12.15], [1.78, 4.51, 12.14], [1.68, 1.64, 12.14], [4.7, 5.57, 13.39], [3.56, 0.59, 13.39], [2.88, 3.67, 14.52], [0.57, 2.49, 14.52], [4.81, 0.0, 15.77], [1.73, 3.08, 15.77], [2.46, 1.43, 15.77], [0.99, 4.73, 15.77], [0.57, 2.49, 17.03], [2.88, 3.67, 17.03], [3.56, 0.59, 18.15], [4.7, 5.57, 18.15], [4.13, 3.07, 19.34], [4.5, 12.31, 19.4], [1.77, 4.51, 19.44], [1.68, 1.64, 19.41], [4.69, 5.57, 20.65], [3.54, 0.59, 20.68], [2.91, 3.63, 21.92], [0.64, 2.42, 21.77], [4.81, 0.0, 23.04], [1.65, 3.09, 23.08], [2.43, 1.47, 23.3], [0.9, 4.74, 22.99], [5.17, 2.54, 24.21], [2.68, 3.82, 24.38], [6.29, 9.94, 7.19], [4.06, 8.53, 7.19], [3.45, 6.15, 8.54], [5.18, 9.23, 8.37], [6.0, 7.61, 8.4], [4.35, 10.86, 8.4], [4.07, 8.62, 9.69], [6.29, 9.85, 9.68], [2.2, 6.74, 10.89], [3.35, 11.73, 10.89], [2.77, 9.23, 12.08], [1.05, 6.16, 12.15], [5.23, 10.67, 12.14], [5.13, 7.8, 12.14], [3.34, 11.73, 13.39], [2.2, 6.74, 13.39], [6.34, 9.82, 14.52], [4.02, 8.65, 14.52], [3.45, 6.16, 15.77], [5.18, 9.24, 15.77], [5.91, 7.59, 15.77], [4.44, 10.88, 15.77], [4.02, 8.65, 17.03], [6.34, 9.82, 17.03], [2.2, 6.74, 18.15], [3.34, 11.73, 18.15], [2.77, 9.24, 19.34], [5.86, 6.16, 19.39], [5.22, 10.67, 19.41], [5.13, 7.8, 19.44], [3.36, 11.72, 20.69], [2.21, 6.74, 20.65], [6.26, 9.9, 21.77], [3.99, 8.69, 21.92], [3.45, 6.16, 22.98], [5.25, 9.22, 23.08], [6.0, 7.58, 22.99], [4.47, 10.85, 23.31], [4.22, 8.49, 24.38], [1.72, 9.78, 24.22], [5.25, 12.29, 37.61], [6.09, 10.93, 35.48], [4.49, 10.95, 33.29], [3.18, 0.0, 31.07], [6.1, 10.96, 28.9], [4.5, 11.0, 26.76], [0.72, 1.34, 37.61], [3.65, 12.3, 35.48], [4.78, 0.0, 33.29], [0.74, 1.37, 31.06], [1.58, 0.02, 28.91], [4.8, 0.02, 26.76], [5.46, 4.08, 37.61], [1.49, 2.73, 35.48], [4.71, 2.74, 33.29], [5.48, 4.12, 31.06], [1.52, 2.75, 28.89], [4.74, 2.75, 26.74], [3.09, 2.71, 37.61], [3.93, 1.36, 35.48], [2.33, 1.37, 33.29], [3.11, 2.75, 31.06], [3.95, 1.39, 28.9], [2.37, 1.37, 26.76], [5.39, 6.82, 37.61], [1.42, 5.46, 35.48], [4.64, 5.47, 33.29], [5.41, 6.85, 31.06], [1.46, 5.47, 28.87], [4.66, 5.51, 26.74], [3.02, 5.45, 37.61], [3.86, 4.09, 35.48], [2.26, 4.11, 33.29], [3.04, 5.48, 31.06], [3.89, 4.11, 28.88], [2.29, 4.13, 26.73], [5.32, 9.55, 37.61], [6.16, 8.2, 35.48], [4.56, 8.21, 33.29], [5.33, 9.58, 31.06], [6.16, 8.23, 28.87], [4.58, 8.23, 26.73], [2.95, 8.18, 37.61], [3.79, 6.83, 35.48], [2.19, 6.84, 33.29], [2.96, 8.21, 31.06], [3.82, 6.86, 28.88], [2.22, 6.85, 26.74], [2.88, 10.92, 37.61], [3.72, 9.57, 35.48], [2.12, 9.58, 33.29], [2.89, 10.95, 31.06], [3.71, 9.6, 28.88], [2.13, 9.62, 26.74]], "relaxed_positions_A": [[2.84, 3.78, 7.19], [0.61, 2.37, 7.19], [2.09, 12.31, 8.54], [1.73, 3.07, 8.37], [2.55, 1.45, 8.4], [0.9, 4.7, 8.4], [0.62, 2.46, 9.69], [2.84, 3.69, 9.68], [3.56, 0.59, 10.89], [4.71, 5.57, 10.89], [4.13, 3.08, 12.08], [4.5, 12.31, 12.15], [1.78, 4.51, 12.14], [1.68, 1.64, 12.14], [4.7, 5.57, 13.39], [3.56, 0.59, 13.39], [2.88, 3.67, 14.52], [0.57, 2.49, 14.52], [4.81, 0.0, 15.77], [1.73, 3.08, 15.77], [2.46, 1.43, 15.77], [0.99, 4.73, 15.77], [0.57, 2.49, 17.03], [2.88, 3.67, 17.03], [3.56, 0.59, 18.15], [4.7, 5.57, 18.15], [4.12, 3.08, 19.41], [4.5, 12.31, 19.41], [1.77, 4.51, 19.42], [1.67, 1.64, 19.39], [4.69, 5.59, 20.64], [3.54, 0.59, 20.67], [2.9, 3.65, 21.86], [0.65, 2.43, 21.72], [4.81, 0.01, 23.1], [1.66, 3.1, 23.05], [2.44, 1.47, 23.22], [0.91, 4.75, 22.94], [5.19, 2.54, 24.17], [2.69, 3.81, 24.33], [6.29, 9.94, 7.19], [4.06, 8.53, 7.19], [3.45, 6.15, 8.54], [5.18, 9.23, 8.37], [6.0, 7.61, 8.4], [4.35, 10.86, 8.4], [4.07, 8.62, 9.69], [6.29, 9.85, 9.68], [2.2, 6.74, 10.89], [3.35, 11.73, 10.89], [2.77, 9.23, 12.08], [1.05, 6.16, 12.15], [5.23, 10.67, 12.14], [5.13, 7.8, 12.14], [3.34, 11.73, 13.39], [2.2, 6.74, 13.39], [6.34, 9.82, 14.52], [4.02, 8.65, 14.52], [3.45, 6.16, 15.77], [5.18, 9.24, 15.77], [5.91, 7.59, 15.77], [4.44, 10.88, 15.77], [4.02, 8.65, 17.03], [6.34, 9.82, 17.03], [2.2, 6.74, 18.15], [3.34, 11.73, 18.15], [2.78, 9.24, 19.41], [5.86, 6.16, 19.4], [5.23, 10.67, 19.39], [5.13, 7.81, 19.42], [3.36, 11.73, 20.67], [2.21, 6.73, 20.64], [6.26, 9.89, 21.73], [4.0, 8.68, 21.87], [3.45, 6.16, 23.06], [5.24, 9.23, 23.05], [5.99, 7.58, 22.95], [4.46, 10.86, 23.23], [4.2, 8.51, 24.34], [1.71, 9.79, 24.18], [5.25, 12.28, 37.62], [6.09, 10.92, 35.48], [4.49, 10.94, 33.3], [3.18, -0.01, 31.09], [6.1, 10.95, 28.92], [4.5, 11.0, 26.77], [0.72, 1.33, 37.62], [3.65, 12.29, 35.48], [4.77, -0.01, 33.3], [0.74, 1.36, 31.09], [1.57, 0.01, 28.92], [4.8, 0.03, 26.77], [5.46, 4.07, 37.62], [1.49, 2.72, 35.48], [4.7, 2.73, 33.3], [5.48, 4.1, 31.08], [1.52, 2.74, 28.9], [4.73, 2.75, 26.76], [3.09, 2.7, 37.62], [3.93, 1.35, 35.48], [2.33, 1.36, 33.3], [3.11, 2.73, 31.09], [3.95, 1.38, 28.91], [2.37, 1.37, 26.77], [5.39, 6.81, 37.62], [1.42, 5.45, 35.48], [4.63, 5.46, 33.3], [5.41, 6.83, 31.08], [1.45, 5.47, 28.9], [4.66, 5.5, 26.76], [3.02, 5.44, 37.62], [3.86, 4.08, 35.48], [2.26, 4.1, 33.3], [3.04, 5.46, 31.08], [3.89, 4.11, 28.9], [2.29, 4.14, 26.75], [5.32, 9.54, 37.62], [6.16, 8.19, 35.48], [4.56, 8.2, 33.3], [5.34, 9.57, 31.09], [6.17, 8.22, 28.89], [4.57, 8.24, 26.75], [2.95, 8.17, 37.62], [3.79, 6.82, 35.48], [2.19, 6.83, 33.3], [2.97, 8.2, 31.08], [3.81, 6.85, 28.9], [2.21, 6.86, 26.76], [2.87, 10.91, 37.62], [3.72, 9.56, 35.48], [2.12, 9.57, 33.3], [2.9, 10.94, 31.09], [3.73, 9.59, 28.9], [2.14, 9.61, 26.76]], "largest_force_eV_per_A": 0.078}, "run_times": ["structure search with the learned potential PET-MAD and D3 (134 atoms): 557 s on 16 vCPUs (AMD EPYC).", "r²SCAN+rVV10 potentials and edges of a bulk crystal in our DFT code (8 atoms): 5 s on 16 vCPUs (AMD EPYC).", "HSE06 band edges of a bulk crystal in our DFT code (8 atoms): 10 s on 16 vCPUs (Intel Xeon).", "r²SCAN+rVV10 relaxation of a slab in our DFT code, 3 runs (54 to 134 atoms): 48 to 1,677 s each on 16 vCPUs (AMD EPYC, Intel Xeon).", "r²SCAN+rVV10 single point of a slab in our DFT code (134 atoms): 263 s on 60 vCPUs (AMD EPYC).", "r²SCAN+rVV10 single point of a slab in our DFT code, 2 runs (54 to 80 atoms): 104 to 124 s each on 16 vCPUs (Intel Xeon)."]}